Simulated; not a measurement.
{"formula": "BaSr11", "space_group": "P4/mmm", "property": "Bader charges", "method": {"name": "r²SCAN, with Bader's analysis of the density", "program": "our DFT code", "known_error": "In our tests on over 100 crystals, our DFT code's and VASP's mean charges of an element differed by 0.01 e in the median, and by about 0.3 e at most, in perchlorates, where our DFT code's match a calculation with all the electrons."}, "notes": ["Sites are numbered by element in the order of the structure's list, and are given only where an element's atoms differ by 0.05 e or more.", "A Bader charge is not an oxidation state: in a salt it's usually smaller, and in an alloy it also counts how the atoms share the space.", "Our own script averages the atoms' charges, and gives any maximum of the density on a bond between two like atoms of a non-metal or metalloid to those atoms.", "Electrons between the atoms, as in an electride, count as an atom's unless the density has a maximum there."], "caution": "The crystal's structure or ground state is in some doubt; see the notes after the results.", "structure": {"cell": {"a": 6.153, "c": 18.459}, "sites": [["Ba", "1a", 0, 0, 0], ["Sr", "1c", 0.5, 0.5, 0], ["Sr", "2e", 0, 0.5, 0.5], ["Sr", "2g", 0, 0, 0.3353], ["Sr", "2h", 0.5, 0.5, 0.3358], ["Sr", "4i", 0, 0.5, 0.171]], "relaxed_in": "r²SCAN", "starting_structure": "a guess, made by putting other elements into another crystal's structure, and relaxing or resizing it with learned potentials"}, "values": {"mean_charges_e": {"Ba": 0.47, "Sr": -0.04}, "charges_of_unlike_sites_e": {"Sr1": -0.06, "Sr2": -0.02, "Sr3": 0.05, "Sr4": -0.09, "Sr5": -0.08}, "mean_basin_volumes_Å3": {"Ba": 51.9, "Sr": 58.8}}, "ground_state": {"method": "r²SCAN", "program": "our DFT code", "energy_above_hull_meV_per_atom": 11, "magnetic_order": "ferromagnetic"}, "notes_on_the_results": {"notes": ["The remaining notes are on the crystal's structure and ground state.", "DFT often gives a metal weak moments that the real one lacks, so this one's may not be real."]}, "run_times": {"this_property": ["Our DFT code, r²SCAN single point with Bader charges (12 atoms, 128 k-points, spin-polarised): 6.8 min on 16 vCPUs (AMD EPYC)."]}}